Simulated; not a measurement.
{"property": "binding of a point defect to a dislocation", "host": "Pt", "host_structure": "fcc", "dislocation": "1/2⟨110⟩ 60° dislocation", "burgers_vector": "1/2⟨110⟩, 2.77 Å long", "line": "⟨110⟩", "glide_plane": "{111}", "defect": "Sc in place of Pt", "series": ["Substitutes for Pt, and its vacancy, at the 1/2⟨110⟩ 60° dislocation in Pt, by defect", "Sc in place of Pt at the dislocations of Pt, by dislocation", "Substitutional Sc at the 1/2⟨110⟩ 60° dislocation in fcc elements, by host"], "definition": "The defect's energy in the perfect crystal less that at its best place found at the core, each over the same cell without it, so that a positive value means attraction. The defect is defined by the atoms added and removed, and may take any shape.", "cell": "A periodic cell of 630 atoms, 8.3 Å long along the line, has two straight dislocations of opposite sign. Each lies 22 Å from the nearest other, and the cell was strained to cancel its mean normal stresses across the line, which leaves shear stresses of up to 0.9 GPa. Like dislocations repeat every 42 Å on a glide plane, which makes a split or spread core narrower than a lone one. One dislocation takes the defect.", "method": "Plane-wave PAW DFT in our DFT code, at 0 K, with no vibrations or spin–orbit coupling. Every run has a cutoff of 330 eV (the middle of its fade, and below the program's default for many elements), with our DFT code's larger frozen core for Pt, and Gaussian smearing of 0.25 eV. PBEsol relaxed the structures, at its own lattice. The values in r²SCAN and RPBE are single points on those, scaled to each one's own volume. Each supercell's energy follows our DFT code's search for lower electronic states, magnetic ones included. The reference is a perfect supercell of 243 atoms with the same length along the line. Forces are under 0.02 eV/Å, with the atoms over 11 Å across the line from the defect held, on a 1×1×2 k-mesh that is shifted by a quarter step. Half-shifted meshes of 2×2×8 and 3×3×8 in the two cells, run from the same moments with no new search, change PBEsol's binding by -0.01 eV, which is added to each method's value. They also decide between places within 0.08 eV.", "search": "At the core the learned potential PET-MAD made 37 relaxations, from unlike sites and from random leaps. DFT relaxed 6 structures: the lowest of those and some sites picked for their strain or bonding. The perfect crystal was searched likewise, with 1 in DFT.", "known_errors": "This kind of calculation narrowly missed its check against measurements. r²SCAN gave 9 of 13 bindings within a factor of 1.5 (median error 18%), while H in Al, N in Fe, O in Ta and Ag in Al were 36 to 70% too weak. Differences between like cases had 13 of 16 signs right, but a median error of 53%, where 50% was allowed. That covers only the hosts Al, Fe, Ni, Cu, Ag, Ta and W. In a test with embedded-atom potentials, this cell bound a vacancy 15% more strongly in Al and 26% more strongly in Cu than a cell over twice as wide. In 5 DFT repeats, a line at least half as long again changed the binding by 0.015 eV (3%) on average. In 11 random cases, a search twice as wide and from another seed changed none by over 0.03 eV (3%). On nine bindings in Al, Cu, Mo and W, eight of them in smaller cells, r²SCAN in VASP differed by 0.012 eV (2%) on average, and by at most 0.035 eV (9%). On 27 in Al, Nb and Ta it differed by 0.029 eV (4%) on average, and most for Fe, whose moments differed too: by 0.12 eV (14%) in Ta, and by 0.23 eV in Nb, where our DFT code found no binding. In 58 tests of r²SCAN, PBEsol and RPBE on small cells, these settings gave forces within 0.5% of those at 600 eV with the default cores.", "binding_energy_eV": {"PBEsol": 0.18, "r²SCAN": 0.15, "RPBE": 0.16}, "agreement": "All find attraction. They span 0.03 eV, or 18% of their mean size.", "by_place": {"about": "PBEsol's binding at each unlike place that it relaxed, on the relaxations' mesh, plus the finer meshes' change of the best place's binding. So the other rows can be 0.1 eV off.", "columns": ["x from the core's middle (Å)", "y", "the clean site's volume (% over the crystal's)", "nearest atoms", "binding (eV)"], "rows": [[-4.2, 1.9, 5.8, "13 Pt at 2.69–3.19 Å", 0.18], [1.0, 1.9, 7.7, "12 Pt at 2.70–3.29 Å", 0.17], [-7.7, -11.7, -0.2, "12 Pt at 2.74–2.79 Å", -0.02, "between the dislocations"], [1.8, -5.0, -1.1, "12 Pt at 2.70–2.78 Å", -0.05], [2.6, -0.2, -0.4, "12 Pt at 2.62–2.95 Å", -0.33], [-2.1, -0.3, -1.8, "12 Pt at 2.62–3.08 Å", -0.41]]}, "structures_in_PBEsol": {"about": "Of the main states. Atoms are given in Å from the guest, with z along the line, and at the core y normal to {111}. The crystal's nearest neighbours are 2.77 Å apart. A Löwdin charge depends on its basis, and suits only a comparison of the two places.", "clean_core": {"atoms_unlike_the_crystal's_by_common_neighbour_analysis_in_2.77_ang_of_line": {"hcp": 4, "other": 3}}, "at_the_core": {"ang_from_the_core's_middle": 4.6, "side": "away from the extra half-plane (stretched)", "clean_site's_Voronoi_volume_percent_over_the_crystal's": 5.8, "nearest_atoms": "13 Pt at 2.69–3.19 Å", "ang_off_its_site": 0.15, "host_atoms_that_moved_over_0.3_bonds": 0, "Lowdin_charge_e": 0.32, "moment_added_to_the_cell_muB": 0.0, "atoms": ["Sc 0.00 0.00 0.00", "Pt -0.08 -2.32 1.36", "Pt -0.07 -2.32 -1.45", "Pt -0.12 0.03 2.74", "Pt -0.14 0.03 -2.74", "Pt -0.86 2.26 -1.33", "Pt 1.64 2.22 0.03", "Pt -0.85 2.26 1.42", "Pt 2.57 0.05 1.36", "Pt 2.54 0.05 -1.44", "Pt -2.64 0.14 -1.34", "Pt -2.63 0.14 1.42", "Pt 2.19 -2.26 -0.09", "Pt -2.33 -2.17 -0.01", "Pt 1.63 2.22 -2.74", "Pt 1.63 2.22 2.80", "Pt -3.35 2.38 0.09", "Pt 2.20 -2.29 2.68"]}, "in_the_perfect_crystal": {"nearest_atoms": "12 Pt at 2.74–2.77 Å", "ang_off_its_site": 0.0, "host_atoms_that_moved_over_0.3_bonds": 0, "Lowdin_charge_e": 0.24, "moment_added_to_the_cell_muB": 0.0, "atoms": ["Sc 0.00 0.00 0.00", "Pt 0.00 0.00 -2.74", "Pt 0.00 0.00 2.74", "Pt -1.59 -2.25 0.00", "Pt 1.59 2.25 0.00", "Pt 2.39 0.00 -1.38", "Pt 0.80 -2.26 -1.38", "Pt -2.39 0.00 1.38", "Pt -0.80 2.26 1.38", "Pt -2.39 0.00 -1.38", "Pt -0.80 2.26 -1.38", "Pt 0.80 -2.26 1.38", "Pt 2.39 0.00 1.38", "Pt 1.60 2.26 -2.77", "Pt -1.60 -2.26 2.77", "Pt -1.60 -2.26 -2.77", "Pt 1.60 2.26 2.77", "Pt -3.20 2.26 0.00", "Pt 3.20 -2.26 0.00"]}}, "run_times": ["PBEsol relaxation of the host alone in the dipole's cell, with a search for lower electronic states, in our DFT code (630 atoms): 167 s on one H200.", "a search of a defect's sites and shapes, with the learned potential PET-MAD, 2 runs (243 to 630 atoms): 156 to 173 s each on 16 vCPUs (AMD EPYC).", "PBEsol relaxation of the defect in the dipole's cell, with a search for lower electronic states, in our DFT code, 6 runs (630 atoms): 168 to 198 s each on one H100.", "PBEsol single point of the host alone in the dipole's cell, on a finer mesh, in our DFT code (630 atoms): 90 s on one H200.", "PBEsol single point of the defect in the dipole's cell, on a finer mesh, in our DFT code, 2 runs (630 atoms): 203 to 204 s each on one H100.", "r²SCAN single point of the defect in the dipole's cell, with a search for lower electronic states, in our DFT code (630 atoms): 276 s on one H100.", "r²SCAN single point of the host alone in the dipole's cell, with a search for lower electronic states, in our DFT code (630 atoms): 267 s on one H100.", "RPBE single point of the defect in the dipole's cell, with a search for lower electronic states, in our DFT code (630 atoms): 149 s on one H100.", "RPBE single point of the host alone in the dipole's cell, with a search for lower electronic states, in our DFT code (630 atoms): 136 s on one H100.", "PBEsol relaxation of the host alone in the perfect supercell, with a search for lower electronic states, in our DFT code (243 atoms): 576 s on 16 vCPUs (AMD EPYC).", "PBEsol relaxation of the defect in the perfect supercell, with a search for lower electronic states, in our DFT code (243 atoms): 28 s on one H100.", "PBEsol single point of the host alone in the perfect supercell, on a finer mesh, in our DFT code (243 atoms): 25 s on one H200.", "PBEsol single point of the defect in the perfect supercell, on a finer mesh, in our DFT code (243 atoms): 28 s on one H100.", "r²SCAN single point of the defect in the perfect supercell, with a search for lower electronic states, in our DFT code (243 atoms): 42 s on one H100.", "r²SCAN single point of the host alone in the perfect supercell, with a search for lower electronic states, in our DFT code (243 atoms): 1,167 s on 16 vCPUs (AMD EPYC).", "RPBE single point of the defect in the perfect supercell, with a search for lower electronic states, in our DFT code (243 atoms): 24 s on one H100.", "RPBE single point of the host alone in the perfect supercell, with a search for lower electronic states, in our DFT code (243 atoms): 668 s on 16 vCPUs (AMD EPYC)."]}